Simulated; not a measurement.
{"series": "Adsorption of NHx on bare monoclinic ZrO₂(-111)", "what_changes": "the number of H", "about": "These values are gathered from the members' own records, and the series may have further members that aren't given here. A pair of members is compared in the methods that have both. The methods disagree on it if two put it in opposite orders, each by more than any stated margin, and it's otherwise too close to tell if one is within that margin. Signs are counted likewise. A percentage is null where the mean size is within the margin. Agreement between methods doesn't show that they're right.", "quantities": [{"quantity": "adsorption energy, in eV", "methods_and_checks": ["Plane-wave PAW DFT, with one adsorbate in a periodic slab's cell. A learned potential proposed the poses, r²SCAN+rVV10 relaxed the best, and the other functionals took its lowest structure, which they relaxed again on metals and left as it was elsewhere, so another form may be lower in them. Each value is for the lowest structure found in which the adsorbate stays whole, counted from the clean slab and the free adsorbate, and is negative for binding. A member that reacted in every start, or in effect in its lowest structure, is missing. Reactions weren't searched for and no barrier was calculated, so a member with no remark on a lower product may be only metastable too. Members can also differ in their cell, as each one's coverage shows, and unlike surfaces in their slab's thickness and in how fully they're ended."], "members": [{"member": "N", "note": "0.8 per nm²; N bonded to the surface's Zr at 2.10 Å, with 1 Zr–O bond of the slab opened; its class is unchecked against measurements", "r²SCAN+rVV10": -2.07, "rev-vdW-DF2": -2.45, "RPBE-D3": -2.25, "HSE06-D3": -2.17, "ωB97M-V": -1.9}, {"member": "NH", "note": "0.8 per nm²; N bonded to the surface's Zr at 2.28 Å; its class is unchecked against measurements", "r²SCAN+rVV10": -2.39, "rev-vdW-DF2": -2.58, "RPBE-D3": -2.23, "HSE06-D3": -2.47, "ωB97M-V": -2.47}, {"member": "NH2", "note": "0.8 per nm²; N bonded to the surface's Zr at 2.31 Å, hydrogen-bonded; its class is unchecked against measurements", "r²SCAN+rVV10": -1.25, "rev-vdW-DF2": -1.24, "RPBE-D3": -1.08, "HSE06-D3": -1.17, "ωB97M-V": -1.18}, {"member": "NH3", "note": "0.8 per nm²; N bonded to the surface's Zr at 2.38 Å, hydrogen-bonded", "r²SCAN+rVV10": -1.32, "rev-vdW-DF2": -1.21, "RPBE-D3": -1.13, "HSE06-D3": -1.3, "ωB97M-V": -1.34}], "agreement": {"margin": 0.05, "all methods": {"on_each_member's_sign": {"agree": 4, "disagree": 0}, "on_each_pair's_order": {"agree": 4, "disagree": 0, "too_close_to_tell": 2}}, "rev-vdW-DF2 against r²SCAN+rVV10": {"on_each_member's_sign": {"agree": 4, "disagree": 0}, "on_each_pair's_order": {"agree": 5, "disagree": 0, "too_close_to_tell": 1}, "mean_difference": -0.113, "mean_absolute_difference_as_percent_of_the_mean_size": 9.8, "mean_absolute_difference_in_changes_between_members_as_percent_of_their_mean_size": 40.0}, "RPBE-D3 against r²SCAN+rVV10": {"on_each_member's_sign": {"agree": 4, "disagree": 0}, "on_each_pair's_order": {"agree": 4, "disagree": 0, "too_close_to_tell": 2}, "mean_difference": 0.085, "mean_absolute_difference_as_percent_of_the_mean_size": 10.0, "mean_absolute_difference_in_changes_between_members_as_percent_of_their_mean_size": 26.9}, "HSE06-D3 against r²SCAN+rVV10": {"on_each_member's_sign": {"agree": 4, "disagree": 0}, "on_each_pair's_order": {"agree": 6, "disagree": 0}, "mean_difference": -0.02, "mean_absolute_difference_as_percent_of_the_mean_size": 4.0, "mean_absolute_difference_in_changes_between_members_as_percent_of_their_mean_size": 15.3}, "ωB97M-V against r²SCAN+rVV10": {"on_each_member's_sign": {"agree": 4, "disagree": 0}, "on_each_pair's_order": {"agree": 6, "disagree": 0}, "mean_difference": 0.035, "mean_absolute_difference_as_percent_of_the_mean_size": 4.8, "mean_absolute_difference_in_changes_between_members_as_percent_of_their_mean_size": 20.1}}}]}